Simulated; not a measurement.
{"property": "how strain changes a point defect's energies", "host": "zinc-blende BAs", "formula": "BAs", "defect": "an interstitial H", "symbol": "H_i", "method": "Plane-wave PAW DFT, in a supercell of 256 sites with one k-point away from Γ, Gaussian smearing of 0.01 eV and no symmetry, at 0 K and without vibrations, dispersion or spin–orbit coupling. Each charge starts from its own lowest site, structure and spin, which a search of many sites, rebonded shapes and random moves had found in r²SCAN and HSE06, without strain and with an older build. HSE06 relaxed the atoms to 0.005 eV/Å without strain, and to 0.01 at each strain of the series. DD-r²SCAN and r²SCAN each moved the atoms again, without strain. Each method has its own lattice and elastic constants, and its cutoff's middle is 510 eV in HSE06, 570 eV in DD-r²SCAN and 570 eV in r²SCAN. DD-r²SCAN is a dielectric-dependent global hybrid on r²SCAN, whose 10.7% of exact exchange is the inverse of r²SCAN's optical permittivity. G₀W₀ gives only the slope of the host's gap, on r²SCAN's orbitals and lattice and among 6×6×6 k-points. Each relaxed cell was searched for lower electronic states, with an open shell's net spin held. A strained one starts from the unstrained structure and magnetic order, so another form may come lower under strain. Dipoles come from the stress less the perfect supercell's, averaged over the defect's own symmetry. Charged formation energies have Kumagai and Oba's correction, with r²SCAN's static permittivity and its slope in the strain. Their dipoles take the band edge's own slope, in place of the program's estimated offset.", "known_error": "Against measurements, and as a share of their mean size, HSE06 missed the volumes of 12 dopants in Si, Ge, GaAs and diamond by 20% on average, the pressure shifts of 16 levels in Si, Ge, GaAs and InP by 19%, and the traceless dipoles of 6 defects in Si and diamond by 26%, with every clear sign right. Most of those levels' shifts are largely the band's own. No other host was checked, and so no oxide or nitride.", "definitions": "Strain and stress are positive in tension. The conventional cell's a lies along x and its b in the plane of x and y, and tensors are listed as xx, yy, zz, yz, xz and xy. The elastic dipole is minus the formation energy's slope in the strain, with the atoms' chemical potentials fixed. The relaxation volume is that energy's slope in the pressure, where 1 Å³ is 6.24 meV/GPa. It's the crystal's change of volume at a fixed number of sites. An atom's listed neighbours are only its nearest, and may leave out bonds that are over about a tenth longer. A charged defect's values depend on where its electrons go, and have the Fermi level tied to the valence band's top unless they name the conduction band. Where a strain splits either edge, dipoles and slopes take its mean, while the series takes the highest valence state and the lowest conduction one. Under biaxial strain the crystal is a film on the named plane with a free face, and under uniaxial stress a bar along the named direction with free sides, both by linear elasticity. Slopes are for the printed orientation under each equivalent plane or direction. The series takes at each sign the one that lowers the energy most, as if the defect could turn. Each charge is oriented and turned by itself, so the difference of two charges' printed slopes needn't be a level's.", "notes": [], "host_crystal": {"space_group": "F-43m", "a_b_c_Å": {"HSE06": [4.771, 4.771, 4.771], "DD-r²SCAN": [4.773, 4.773, 4.773], "r²SCAN": [4.784, 4.784, 4.784]}, "volume_per_atom_Å3": {"HSE06": 13.58, "DD-r²SCAN": 13.59, "r²SCAN": 13.69}, "bulk_modulus_GPa": {"HSE06": 146, "DD-r²SCAN": 145, "r²SCAN": 141}, "elastic_constants_in_HSE06_GPa": {"C11": 296, "C12": 70, "C44": 160}, "band_gap_eV": {"HSE06": 1.82, "DD-r²SCAN": 1.87, "r²SCAN": 1.38}, "gap_under_pressure_meV_per_GPa": {"HSE06": -6.6, "DD-r²SCAN": -6.5, "r²SCAN": -7.1, "G₀W₀": -5.5}, "dipole_to_add_per_unit_charge_for_the_conduction_band_in_HSE06_eV": [-1.0, -1.0, -1.0, 0.0, 0.0, 0.0]}, "states": [{"charge": 1, "net_spin_μB": 0, "structure_in_HSE06": {"point_group_within_0.04_Å": "m", "in_words": "One H lies between the sites, with 1 B at 1.27 Å and 1 As at 1.60 Å. The host's other largest moves are As by 0.36 Å.", "nearest_atoms_Å": ["H 0.00 0.00 0.00", "B 1.04 -0.51 0.51", "As -0.52 1.07 -1.07"]}, "Bader_charges_and_volumes_in_HSE06": "H -0.50 e and 5.1 Å³; the perfect host's As -0.20 e and 18.5 Å³; the perfect host's B +0.20 e and 8.7 Å³", "elastic_dipole_eV": {"HSE06": [6.6, 7.1, 7.1, -2.8, 2.5, -2.5], "DD-r²SCAN": [7.0, 7.3, 7.3, -3.0, 2.8, -2.8], "r²SCAN": [7.1, 7.4, 7.4, -3.2, 3.0, -3.0]}, "relaxation_volume_Å3": {"HSE06": 7.6, "DD-r²SCAN": 8.0, "r²SCAN": 8.3}, "relaxation_volume_with_the_Fermi_level_at_the_conduction_band_Å3": {"HSE06": 6.5, "DD-r²SCAN": 6.9, "r²SCAN": 7.2}, "slopes_of_the_formation_energy": {"meV_per_%_of_biaxial_strain": {"(0 0 1), (0 1 0)": {"HSE06": -103, "DD-r²SCAN": -109, "r²SCAN": -111}, "(1 0 0)": {"HSE06": -110, "DD-r²SCAN": -114, "r²SCAN": -115}}, "meV_per_%_of_strain_under_uniaxial_stress": {"[1 1 0], [1 0 -1], [0 1 1]": {"HSE06": -25, "DD-r²SCAN": -25, "r²SCAN": -24}, "[1 -1 0], [1 0 1]": {"HSE06": -76, "DD-r²SCAN": -83, "r²SCAN": -85}, "[0 1 -1]": {"HSE06": -82, "DD-r²SCAN": -86, "r²SCAN": -88}}}}, {"charge": 0, "net_spin_μB": 1, "structure_in_HSE06": {"point_group_within_0.04_Å": "3m", "in_words": "One H lies between the sites, with 1 B at 1.20 Å. The host's other largest moves are As by 0.53 Å and B by 0.36 Å. The largest moments, in μB, are 0.38 on As and 0.13 on B.", "nearest_atoms_Å": ["H 0.00 0.00 0.00", "B -0.69 -0.69 -0.69", "As 1.01 1.01 1.01"]}, "Bader_charges_and_volumes_in_HSE06": "H -0.52 e and 5.5 Å³", "elastic_dipole_eV": {"HSE06": [7.9, 7.9, 7.9, 4.8, 4.8, 4.8], "DD-r²SCAN": [7.8, 7.8, 7.8, 4.9, 4.9, 4.9], "r²SCAN": [7.6, 7.6, 7.6, 4.8, 4.8, 4.8]}, "relaxation_volume_Å3": {"HSE06": 8.7, "DD-r²SCAN": 8.7, "r²SCAN": 8.7}, "slopes_of_the_formation_energy": {"meV_per_%_of_biaxial_strain": {"(0 0 1), (0 1 0), (1 0 0)": {"HSE06": -120, "DD-r²SCAN": -121, "r²SCAN": -118}}, "meV_per_%_of_strain_under_uniaxial_stress": {"[1 1 0], [0 1 1], [1 0 1]": {"HSE06": -107, "DD-r²SCAN": -109, "r²SCAN": -107}, "[1 -1 0], [1 0 -1], [0 1 -1]": {"HSE06": -10, "DD-r²SCAN": -10, "r²SCAN": -9}}}}, {"charge": -1, "net_spin_μB": 0, "structure_in_HSE06": {"point_group_within_0.04_Å": "3m", "in_words": "One H lies between the sites, with 1 B at 1.20 Å. One B has 1 H at 1.20 Å and 3 As at 2.02 Å, and lies 0.71 Å from a site of B, which in the perfect crystal has 4 neighbours at a mean 2.07 Å.", "nearest_atoms_Å": ["B -0.35 -0.35 0.35", "H 0.35 0.35 -0.35", "As 0.49 0.49 1.98", "As 0.49 -1.98 -0.49", "As -1.98 0.49 -0.49"]}, "Bader_charges_and_volumes_in_HSE06": "H -0.60 e and 4.4 Å³; B +0.73 e and 6.5 Å³", "elastic_dipole_eV": {"HSE06": [5.8, 5.8, 5.8, -2.4, -2.4, 2.4], "DD-r²SCAN": [6.0, 6.0, 6.0, -2.4, -2.4, 2.4], "r²SCAN": [5.8, 5.8, 5.8, -2.3, -2.3, 2.3]}, "relaxation_volume_Å3": {"HSE06": 6.4, "DD-r²SCAN": 6.6, "r²SCAN": 6.6}, "relaxation_volume_with_the_Fermi_level_at_the_conduction_band_Å3": {"HSE06": 7.5, "DD-r²SCAN": 7.6, "r²SCAN": 7.7}, "slopes_of_the_formation_energy": {"meV_per_%_of_biaxial_strain": {"(0 0 1), (0 1 0), (1 0 0)": {"HSE06": -88, "DD-r²SCAN": -92, "r²SCAN": -89}}, "meV_per_%_of_strain_under_uniaxial_stress": {"[1 1 0], [1 0 -1], [0 1 -1]": {"HSE06": -68, "DD-r²SCAN": -70, "r²SCAN": -67}, "[1 -1 0], [0 1 1], [1 0 1]": {"HSE06": -19, "DD-r²SCAN": -21, "r²SCAN": -20}}}}], "levels": [{"transition": "(+1/0)", "above_the_valence_band_eV": {"HSE06": 0.63, "DD-r²SCAN": 0.57, "r²SCAN": 0.32}, "growth_of_its_distance_from_the_valence_band_meV_per_GPa": {"HSE06": 7, "DD-r²SCAN": 4, "r²SCAN": 2}, "growth_of_its_distance_from_the_conduction_band_meV_per_GPa": {"HSE06": -13, "DD-r²SCAN": -11, "r²SCAN": -9}}, {"transition": "(0/-1)", "above_the_valence_band_eV": {"HSE06": 0.96, "DD-r²SCAN": 1.02, "r²SCAN": 0.75}, "growth_of_its_distance_from_the_valence_band_meV_per_GPa": {"HSE06": -14, "DD-r²SCAN": -13, "r²SCAN": -13}, "growth_of_its_distance_from_the_conduction_band_meV_per_GPa": {"HSE06": 8, "DD-r²SCAN": 6, "r²SCAN": 6}}], "agreement_of_the_methods": "Each of the defect's volumes and slopes has 3 methods. Of the 20 that aren't close to zero, they agree on every sign, and their range is a median 7% of the largest size. They agree on the order of the charges' volumes.", "series_in_HSE06": {"hydrostatic_pressure": {"volume_change_%": [-1.5, 0.0, 1.5], "pressure_GPa": [2.26, 0.0, -2.11], "band_gap_eV": [1.805, 1.819, 1.834], "charge_+1": {"change_in_formation_energy_meV": [103, 0, -104], "the_same_at_the_conduction_band_meV": [89, 0, -90], "mean_distance_from_H_to_its_1_nearest_B_Å": [1.26, 1.266, 1.272]}, "charge_0": {"change_in_formation_energy_meV": [119, 0, -117], "mean_distance_from_H_to_its_1_nearest_B_Å": [1.201, 1.203, 1.206]}, "charge_-1": {"change_in_formation_energy_meV": [87, 0, -87], "mean_distance_from_H_to_its_1_nearest_B_Å": [1.202, 1.201, 1.2]}, "(+1/0)_above_the_valence_band_eV": [0.649, 0.633, 0.621], "(0/-1)_above_the_valence_band_eV": [0.928, 0.961, 0.99]}, "biaxial_strain_on_(0 0 1)_unless_another_is_named": {"strain_%": [-2.0, -1.0, 0.0, 1.0, 2.0], "stress_GPa": [-7.17, -3.45, 0.0, 3.2, 6.18], "volume_change_per_unit_strain": 1.52, "band_gap_eV": [1.548, 1.685, 1.819, 1.604, 1.396], "rise_of_the_valence_top_beyond_its_mean_slope_meV": [111, 53, 0, 99, 195], "what_spin–orbit_coupling_would_add_to_that_rise_meV": [-2, -1, 0, -34, -48], "charge_+1": {"plane": ["(0 0 1)", "(0 0 1)", null, "(1 0 0)", "(1 0 0)"], "change_in_formation_energy_meV": [303, 153, 0, -11, -28], "the_same_at_the_conduction_band_meV": [32, 19, 0, -227, -451], "mean_distance_from_H_to_its_1_nearest_B_Å": [1.252, 1.259, 1.266, 1.27, 1.273]}, "charge_0": {"change_in_formation_energy_meV": [226, 117, 0, -123, -251], "mean_distance_from_H_to_its_1_nearest_B_Å": [1.197, 1.201, 1.203, 1.206, 1.207]}, "charge_-1": {"change_in_formation_energy_meV": [58, 33, 0, -190, -380], "mean_distance_from_H_to_its_1_nearest_B_Å": [1.203, 1.202, 1.201, 1.201, 1.2]}, "(+1/0)_above_the_valence_band_eV": [0.556, 0.597, 0.633, 0.522, 0.409], "(0/-1)_above_the_valence_band_eV": [0.792, 0.877, 0.961, 0.894, 0.832]}, "uniaxial_stress_along_[1 1 0]_unless_another_is_named": {"strain_%": [-1.0, 0.0, 1.0], "stress_GPa": [-3.36, 0.0, 3.17], "volume_change_per_unit_strain": 0.75, "band_gap_eV": [1.709, 1.819, 1.705], "rise_of_the_valence_top_beyond_its_mean_slope_meV": [70, 0, 48], "what_spin–orbit_coupling_would_add_to_that_rise_meV": [-27, 0, -14], "charge_+1": {"direction": ["[1 1 0]", null, "[0 1 -1]"], "change_in_formation_energy_meV": [95, 0, -36], "the_same_at_the_conduction_band_meV": [-16, 0, -150], "mean_distance_from_H_to_its_1_nearest_B_Å": [1.266, 1.266, 1.268]}, "charge_0": {"direction": ["[1 -1 0]", null, "[1 1 0]"], "change_in_formation_energy_meV": [10, 0, -111], "mean_distance_from_H_to_its_1_nearest_B_Å": [1.204, 1.203, 1.206]}, "charge_-1": {"direction": ["[1 -1 0]", null, "[1 1 0]"], "change_in_formation_energy_meV": [-52, 0, -119], "mean_distance_from_H_to_its_1_nearest_B_Å": [1.2, 1.201, 1.2]}, "(+1/0)_above_the_valence_band_eV": [0.548, 0.633, 0.558], "(0/-1)_above_the_valence_band_eV": [0.899, 0.961, 0.953]}}, "run_times": ["HSE06 relaxation and search for lower states of the perfect supercell, in the DFT code (256 atoms): 62 s on one H200.", "HSE06 relaxation and search for lower states, in the DFT code, 3 runs (257 atoms): 64 to 68 s each on one H200.", "HSE06 relaxations and searches for lower states under strain of the perfect supercell, in the DFT code, 5 runs (256 atoms): 101 to 193 s each on one H200.", "HSE06 relaxations and searches for lower states under strain of the perfect supercell, in the DFT code (256 atoms): 202 s on one H100.", "HSE06 relaxations and searches for lower states under strain, in the DFT code, 3 runs (257 atoms): 410 to 448 s each on one H200.", "DD-r²SCAN relaxation and search for lower states of the perfect supercell, in the DFT code (256 atoms): 87 s on one H200.", "DD-r²SCAN relaxation and search for lower states, in the DFT code, 3 runs (257 atoms): 72 to 166 s each on one H200.", "r²SCAN relaxation and search for lower states of the perfect supercell, in the DFT code (256 atoms): 246 s on 32 vCPUs (AMD EPYC).", "r²SCAN relaxation and search for lower states, in the DFT code, 3 runs (257 atoms): 220 to 337 s each on 32 vCPUs (AMD EPYC)."]}